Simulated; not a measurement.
{"formula": "GaAtBr", "space_group": "P1", "property": "Bader charges", "method": {"name": "r²SCAN+rVV10, with Bader's analysis of the density", "program": "our DFT code", "known_error": "In our tests on over 100 crystals, our DFT code's and VASP's mean charges of an element differed by 0.01 e in the median, and by about 0.3 e at most, in perchlorates, where our DFT code's match a calculation with all the electrons."}, "notes": ["Sites are numbered by element in the order of the structure's list, and are given only where an element's atoms differ by 0.05 e or more.", "A Bader charge is not an oxidation state: in a salt it's usually smaller, and in an alloy it also counts how the atoms share the space.", "Our own script averages the atoms' charges, and gives any maximum of the density on a bond between two like atoms of a non-metal or metalloid to those atoms.", "The values leave out spin–orbit coupling.", "The remaining notes are on the crystal's structure and ground state.", "Nearly all the compounds of At from which the hull is built are copies of like elements' compounds, so a missing competing phase is likelier than usual.", "Spin–orbit coupling, left out unless a result names it, is strong in At. In our r²SCAN tests it raised four astatides' formation energies by 0.2 eV per At atom, lowered KAtF₄'s by as much, and narrowed the astatides' gaps by up to 0.9 eV.", "The gap in r²SCAN+rVV10 is typically 20 to 30% too narrow, by our tests.", "With spin–orbit coupling a gap in r²SCAN+rVV10 is usually too narrow, so it needn't be nearer the real one than the gap without."], "structure": {"cell": {"a": 5.268, "b": 6.643, "c": 6.836, "alpha": 81.79, "beta": 82.7, "gamma": 82.27}, "sites": [["Ga", "1a", 0, 0, 0], ["Ga", "1a", 0.3281, 0.147, 0.1321], ["At", "1a", 0.1394, 0.7257, 0.7577], ["At", "1a", 0.6667, 0.84, 0.3075], ["Br", "1a", 0.22, 0.3824, 0.3585], ["Br", "1a", 0.6653, 0.2678, 0.8627]], "relaxed_in": "r²SCAN+rVV10", "starting_structure": "a guess, made by putting other elements into another crystal's structure, with its cell estimated from like compounds, by learned potentials and a fit to DFT's volumes"}, "values": {"mean_charges_e": {"Ga": 0.8, "At": -0.27, "Br": -0.53}, "charges_of_unlike_sites_e": {"Ga1": 0.73, "Ga2": 0.86, "At1": -0.31, "At2": -0.23}, "mean_basin_volumes_Å3": {"Ga": 18.6, "At": 53.9, "Br": 42.2}}, "ground_state": {"method": "r²SCAN+rVV10", "program": "our DFT code", "energy_above_hull_meV_per_atom": 14, "magnetic_order": "none"}, "run_times": {"this_property": ["Our DFT code, r²SCAN+rVV10 single point with Bader charges (6 atoms, 175 k-points): 29 s on 16 vCPUs (Intel Xeon)."]}}